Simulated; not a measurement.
{"material": "Pnnm CuSe₂(101) on Fd-3m Ge(100)", "family": "metals on semiconductors and insulators", "design": {"substrate": "Ge", "film": "CuSe2", "fit": 1}, "method": "One abrupt interface between two stoichiometric slabs in vacuum, at 0 K, with the film strained to the substrate. Indices are on the axes of each space group's standard setting. Each crystal was relaxed beforehand in r²SCAN+rVV10 in VASP. The learned potential PET-MAD ranked its faces and endings, and with D3 chose the arrangement, and but for magnetic metals and some other magnets set the film's thinning and inner displacements and each slab's far face, which DFT holds as they are. r²SCAN+rVV10 in our DFT code (PAW, 480 eV, dipole correction) relaxed up to 6 Å on each side of the interface, and the same atoms of each slab alone, for up to three pairs of endings. The values are those of the pair with the highest work of separation less the cost of its two cuts, which is the potential's less what the bare slabs gain in DFT. Band edges are those of the unstrained bulk crystals in HSE06, plus any spin–orbit shift from r²SCAN in VASP, lined up by the atoms' potentials in each slab's middle, and followed to the interface along any field there.", "check_against_measurements": {"summary": "The barriers were compared with published measurements on 249 pairs, whatever face was measured and with a pair's two barriers related by its measured gap, and were 0.45 eV off for electrons and 0.53 for holes (root mean square), with the largest misses on wide gaps. Their differences between two substrates under one metal beat predicting none, though for electrons only narrowly without the gaps of over 5 eV, but those between two metals on one substrate didn't: they were 0.44 eV off against 0.38, though 70% of those measured at 0.2 eV or more had the right sign. The works were compared with those of 62 pairs, mostly from liquid drops on ceramics or glass and then raised by 28% (the median by which the solid metals' calculated surface energies exceed their liquids' measured surface tensions), and were 0.76 J/m² too high on average, most of all on nitrides, SiC and diamond, and their differences were worse than predicting none (1.04 against 0.54 J/m²). The dipole is unchecked. Where two metals' barriers were calculated to differ by 0.65 eV or more, the measured difference was typically a third of that, so a ranking of metals is the calculation's, and may not hold in real contacts. The 25 electron barriers that were calculated at 0.6 eV or less, with 1.5 eV or more for holes, were 0.5 eV too low on average. About a fifth of the library was added after this comparison: most of its magnets, ordered alloys and semimetals, every crystal of over 24 atoms, and those with Pr, Nd or a noble gas. Eleven electron barriers with those metals, seven of them Cr's, were then 0.77 eV off, or 0.43 without Cr on BN, which was 2.2 eV too low. Three more were stopped unfinished.", "properties": {"electron barrier": {"bar": "missed, with an error in a change of substrate of 0.63 eV, against a bar of 0.40 and 1.31 for predicting no change", "least_change_taken_as_resolved": "0.65 eV"}, "hole barrier": {"bar": "missed, with an error in a change of substrate of 0.80 eV, against a bar of 0.40 and 1.71 for predicting no change", "least_change_taken_as_resolved": "0.8 eV"}}, "failed": {"a barrier's change between two metals on one substrate": "an error of 0.44 eV, against a bar of 0.40 and 0.38 for predicting no change", "work of separation": "an error in a change of 1.04 J/m², against a bar of 0.45 and 0.54 for predicting no change"}}, "known_limit": "Against measurements of liquid metals on crystals with a gap, this method's works of separation did worse than predicting no change. They are those of ideal, clean faces, and can be many times the measured ones, above all on diamond, SiC and nitrides. Our DFT code often warns that a k-mesh, which is shifted off Γ, lacks the crystal's symmetry. For 107 bulk crystals with that warning, the HSE06 gaps were within 0.1 eV of VASP's. Its effect on the slabs is untested.", "warnings": ["Nothing tests how far the two crystals would react in time, or whether this interface could be grown. Other faces, endings or oxygen contents can give very different values."], "caution": "Some of these results are doubtful; see the notes after them.", "substrate": {"formula": "Ge", "space_group": "Fd-3m", "lattice_lengths_A": [5.658, 5.658, 5.658], "face": "(100)", "cells_in_the_ending": 1, "outer_planes_before_relaxing": "Ge, Ge at 1.4 Å, Ge at 2.8 Å", "hse06_gap_eV": 0.67, "r2scan_rvv10_gap_without_spin_orbit_coupling_eV": 0.44, "spin_orbit_coupling_included": true, "bare_ionisation_energy_eV": 4.46, "bare_electron_affinity_eV": 3.79}, "film": {"formula": "CuSe2", "space_group": "Pnnm", "lattice_lengths_A": [5.006, 6.195, 3.737], "face": "(101)", "cells_in_the_ending": 1, "outer_planes_before_relaxing": "Se₂, Cu₂ at 0.6 Å, Se₂ at 1.1 Å, Se₂ at 3.0 Å", "on_the_relaxed_bare_face": "each element's outermost atom lies at a depth of 0.0 Å for Se and 0.7 Å for Cu", "note": "The lattice lengths are the unstrained crystal's, and the bare levels the strained film's.", "bare_work_function_eV": 5.31}, "fit": "2 cells of CuSe₂(101) on 5 of Ge(100), with [11-1] along [01-3], in 80.0 Å² and 138 atoms; the film is strained by +2.1% and +1.3% in the plane and −1.9% along its normal", "values": {"electron_barrier_eV": 0.55, "hole_barrier_eV": 0.12, "work_of_separation_J_per_m2": 1.18, "shortest_distance_across_A": 2.42, "interface_dipole_eV": 0.97}, "standard_errors": {}, "definitions": {"electron_barrier_eV": "The substrate's conduction edge less the Fermi level.", "hole_barrier_eV": "The Fermi level less the substrate's valence edge.", "work_of_separation_J_per_m2": "The energy to part the interface into two relaxed slabs, with the film still strained.", "shortest_distance_across_A": "The shortest distance between an atom of the substrate and one of the film.", "interface_dipole_eV": "How far joining raises the film's levels against the substrate's, from where a common vacuum level puts them."}, "search": ["the learned potential PET-MAD, with D3's dispersion, relaxed 32 placings, and has a work of separation of 1.21 J/m² for this one", "Ge ends, before relaxing and in one cell of its face, in Ge, Ge at 1.4 Å, Ge at 2.8 Å", "CuSe₂ ends, before relaxing and in one cell of its face, in Se₂, Cu₂ at 0.6 Å, Se₂ at 1.1 Å, Se₂ at 3.0 Å", "the far face of Ge, away from the interface, is capped with hydrogen, which the count of atoms includes"], "other_endings": [], "bonding": "shortest distance across 2.42 Å (Se–Ge, the film's atom first); contacts within 1.17 times their covalent radii and 0.7 Å of both atoms' shortest: Se–Ge 6.2 per nm² at 2.42–2.45 Å, Cu–Ge 1.2 per nm² at 2.44 Å", "structure": {"cell_A": [[4.001, 8.002, 0.0], [-8.002, 4.001, 0.0], [0.0, 0.0, 48.0]], "symbols": "Ge Ge Ge Ge Ge Ge Ge Ge Ge Ge Ge Ge Ge Ge Ge Ge H H Ge Ge Ge Ge Ge Ge Ge Ge Ge Ge Ge Ge Ge Ge Ge Ge H H Ge Ge Ge Ge Ge Ge Ge Ge Ge Ge Ge Ge Ge Ge Ge Ge H H Ge Ge Ge Ge Ge Ge Ge Ge Ge Ge Ge Ge Ge Ge Ge Ge H H Ge Ge Ge Ge Ge Ge Ge Ge Ge Ge Ge Ge Ge Ge Ge Ge H H Se Se Cu Cu Se Se Se Se Cu Cu Se Se Se Se Cu Cu Se Se Se Se Cu Cu Se Se Se Se Cu Cu Se Se Se Se Cu Cu Se Se Se Se Cu Cu Se Se Se Se Cu Cu Se Se", "substrate_atoms": 90, "positions_from_the_learned_potential_A": [[-4.0, 6.01, 7.88], [-4.0, 4.01, 9.26], [-2.0, 4.01, 10.67], [-2.0, 6.01, 12.09], [-4.0, 6.0, 13.51], [-4.0, 8.0, 14.92], [-2.0, 8.0, 16.33], [-2.0, 6.0, 17.75], [-4.0, 6.0, 19.16], [-4.0, 4.0, 20.58], [-2.0, 4.0, 21.99], [-2.0, 6.0, 23.41], [-4.0, 5.95, 24.83], [-4.02, 3.99, 26.32], [-1.97, 3.96, 27.67], [-2.03, 5.93, 29.15], [-2.81, 6.02, 6.94], [-5.19, 6.01, 6.94], [-4.0, 10.01, 7.88], [-4.0, 8.01, 9.26], [-2.0, 8.01, 10.67], [-2.0, 10.01, 12.09], [-4.0, 10.0, 13.51], [-4.0, 12.0, 14.92], [-6.0, 4.0, 16.33], [-2.0, 10.0, 17.75], [-4.0, 10.0, 19.16], [-4.0, 8.0, 20.58], [-2.0, 8.0, 21.99], [-2.0, 10.0, 23.41], [-3.99, 9.93, 24.81], [-4.0, 7.91, 26.28], [-2.03, 8.02, 27.8], [-2.86, 10.09, 28.89], [-2.81, 10.02, 6.94], [2.81, 6.01, 6.94], [0.01, 2.01, 7.88], [0.0, 0.01, 9.26], [-6.0, 4.01, 10.67], [-6.0, 6.01, 12.09], [-0.0, 2.0, 13.51], [-0.0, 4.0, 14.92], [-6.0, 8.0, 16.33], [-6.0, 6.0, 17.75], [0.0, 2.0, 19.16], [0.0, 0.0, 20.58], [-6.0, 4.0, 21.99], [-6.0, 6.0, 23.41], [-0.0, 2.06, 24.8], [-8.0, 4.0, 26.09], [-6.11, 4.04, 27.64], [-6.82, 6.09, 28.89], [-6.81, 6.02, 6.94], [-1.19, 2.01, 6.94], [0.01, 6.01, 7.88], [0.0, 4.01, 9.26], [-6.0, 8.01, 10.67], [2.0, 6.01, 12.09], [-0.0, 6.0, 13.51], [-0.0, 8.0, 14.92], [2.0, 8.0, 16.33], [2.0, 6.0, 17.75], [0.0, 6.0, 19.16], [-0.0, 4.0, 20.58], [-6.0, 8.0, 21.99], [2.0, 6.0, 23.41], [-0.01, 6.09, 24.82], [-0.0, 4.11, 26.2], [1.97, 4.08, 27.67], [2.62, 5.93, 29.25], [1.19, 6.02, 6.94], [-1.19, 6.01, 6.94], [-4.0, 2.01, 7.88], [0.0, 8.01, 9.26], [2.0, 8.01, 10.67], [-2.0, 2.0, 12.09], [-0.0, 10.0, 13.51], [-4.0, 4.0, 14.92], [-2.0, 4.0, 16.33], [-2.0, 2.0, 17.75], [-4.0, 2.0, 19.16], [-0.0, 8.0, 20.58], [2.0, 8.0, 21.99], [-2.0, 2.0, 23.41], [-0.01, 9.98, 24.88], [0.01, 8.0, 26.37], [2.13, 7.83, 27.65], [-1.38, 1.89, 28.85], [-2.81, 2.02, 6.94], [-1.19, 10.01, 6.94], [2.39, 8.34, 41.06], [-3.03, 9.87, 41.06], [-1.73, 7.86, 40.31], [2.56, 5.95, 40.31], [-5.51, 7.35, 40.09], [-0.11, 5.82, 40.09], [3.1, 6.25, 37.97], [-2.34, 7.76, 37.97], [-6.81, 3.76, 37.6], [-4.92, 7.73, 37.61], [1.21, 7.23, 36.99], [0.59, 3.69, 36.99], [-4.26, 8.01, 35.05], [-3.57, 11.62, 35.2], [-2.18, 9.57, 34.62], [1.92, 7.67, 34.59], [1.91, 5.1, 33.98], [-0.67, 7.58, 34.07], [2.64, 8.09, 32.16], [-3.05, 9.2, 32.3], [-1.95, 7.12, 32.04], [2.64, 5.71, 31.69], [-6.17, 6.77, 31.11], [-0.19, 6.01, 30.79], [-3.61, 6.34, 41.06], [-1.03, 3.87, 41.06], [0.27, 1.86, 40.31], [-3.44, 3.95, 40.31], [0.49, 9.35, 40.09], [-6.11, 3.82, 40.09], [-2.9, 4.25, 37.97], [-0.34, 1.76, 37.97], [-0.81, 5.76, 37.6], [-2.92, 1.73, 37.61], [-4.79, 5.23, 36.99], [-1.41, 9.69, 36.99], [-2.16, 2.19, 35.09], [-1.59, 5.66, 35.08], [-0.12, 3.61, 34.51], [-4.11, 5.55, 34.68], [-3.98, 3.19, 33.94], [-6.62, 5.48, 34.1], [-3.62, 5.67, 30.96], [-0.56, 3.86, 31.85], [-7.09, 4.71, 31.88], [-2.98, 3.53, 31.81], [1.16, 9.39, 30.73], [-1.9, 10.82, 30.97]], "relaxed_positions_A": [[-4.0, 6.01, 7.88], [-4.0, 4.01, 9.26], [-2.0, 4.01, 10.67], [-2.0, 6.01, 12.09], [-4.0, 6.0, 13.51], [-4.0, 8.0, 14.92], [-2.0, 8.0, 16.33], [-2.0, 6.0, 17.75], [-4.0, 6.0, 19.16], [-4.0, 4.0, 20.58], [-2.0, 4.0, 21.99], [-2.0, 6.0, 23.41], [-3.99, 5.97, 24.82], [-4.03, 4.0, 26.29], [-1.99, 3.96, 27.65], [-2.09, 5.95, 29.08], [-2.81, 6.02, 6.94], [-5.19, 6.01, 6.94], [-4.0, 10.01, 7.88], [-4.0, 8.01, 9.26], [-2.0, 8.01, 10.67], [-2.0, 10.01, 12.09], [-4.0, 10.0, 13.51], [-4.0, 12.0, 14.92], [-6.0, 4.0, 16.33], [-2.0, 10.0, 17.75], [-4.0, 10.0, 19.16], [-4.0, 8.0, 20.58], [-2.0, 8.0, 21.99], [-2.0, 10.0, 23.41], [-3.99, 9.95, 24.8], [-4.01, 7.93, 26.24], [-2.04, 8.04, 27.75], [-2.83, 10.1, 28.86], [-2.81, 10.02, 6.94], [2.81, 6.01, 6.94], [0.01, 2.01, 7.88], [0.0, 0.01, 9.26], [-6.0, 4.01, 10.67], [-6.0, 6.01, 12.09], [0.0, 2.0, 13.51], [0.0, 4.0, 14.92], [-6.0, 8.0, 16.33], [-6.0, 6.0, 17.75], [0.0, 2.0, 19.16], [0.0, 0.0, 20.58], [-6.0, 4.0, 21.99], [-6.0, 6.0, 23.41], [-0.01, 2.06, 24.8], [-8.01, 4.0, 26.09], [-6.09, 4.06, 27.62], [-6.82, 6.11, 28.83], [-6.81, 6.02, 6.94], [-1.19, 2.01, 6.94], [0.01, 6.01, 7.88], [0.0, 4.01, 9.26], [-6.0, 8.01, 10.67], [2.0, 6.01, 12.09], [0.0, 6.0, 13.51], [0.0, 8.0, 14.92], [2.0, 8.0, 16.33], [2.0, 6.0, 17.75], [0.0, 6.0, 19.16], [0.0, 4.0, 20.58], [-6.0, 8.0, 21.99], [2.0, 6.0, 23.41], [-0.02, 6.08, 24.81], [0.0, 4.11, 26.19], [1.98, 4.12, 27.65], [2.67, 5.93, 29.25], [1.19, 6.02, 6.94], [-1.19, 6.01, 6.94], [-4.0, 2.01, 7.88], [0.0, 8.01, 9.26], [2.0, 8.01, 10.67], [-2.0, 2.0, 12.09], [0.0, 10.0, 13.51], [-4.0, 4.0, 14.92], [-2.0, 4.0, 16.33], [-2.0, 2.0, 17.75], [-4.0, 2.0, 19.16], [0.0, 8.0, 20.58], [2.0, 8.0, 21.99], [-2.0, 2.0, 23.41], [-0.01, 9.98, 24.87], [0.02, 8.0, 26.36], [2.13, 7.81, 27.66], [-1.36, 1.89, 28.82], [-2.81, 2.02, 6.94], [-1.19, 10.01, 6.94], [2.45, 8.29, 41.1], [-2.98, 9.81, 41.1], [-1.68, 7.8, 40.35], [2.61, 5.89, 40.35], [-5.46, 7.3, 40.13], [-0.06, 5.77, 40.13], [3.15, 6.19, 38.01], [-2.28, 7.71, 38.01], [-6.76, 3.71, 37.64], [-4.87, 7.67, 37.65], [1.26, 7.17, 37.03], [0.64, 3.63, 37.03], [-4.25, 7.98, 35.07], [-3.52, 11.55, 35.25], [-2.16, 9.52, 34.67], [1.92, 7.59, 34.62], [1.91, 5.06, 34.0], [-0.67, 7.54, 34.08], [2.59, 8.02, 32.19], [-3.0, 9.19, 32.33], [-1.93, 7.1, 32.02], [2.69, 5.62, 31.66], [-6.33, 6.82, 31.11], [-0.21, 6.15, 30.61], [-3.56, 6.29, 41.1], [-0.98, 3.81, 41.1], [0.32, 1.8, 40.35], [-3.39, 3.89, 40.35], [0.54, 9.3, 40.13], [-6.06, 3.77, 40.13], [-2.85, 4.19, 38.01], [-0.28, 1.71, 38.01], [-0.75, 5.71, 37.64], [-2.87, 1.67, 37.65], [-4.74, 5.17, 37.03], [-1.36, 9.63, 37.03], [-2.1, 2.12, 35.09], [-1.55, 5.63, 35.12], [-0.05, 3.52, 34.63], [-4.1, 5.51, 34.71], [-3.91, 3.18, 33.96], [-6.61, 5.42, 34.14], [-3.63, 5.67, 30.92], [-0.53, 3.97, 31.66], [-7.16, 4.7, 31.9], [-3.0, 3.55, 31.78], [1.2, 9.4, 30.73], [-1.9, 10.84, 30.98]], "largest_force_eV_per_A": 0.038}, "notes_on_the_results": {"warnings": ["The joined cell has rearranged, moving an atom of Se in CuSe₂ by 1.4 Å, and another search could end elsewhere.", "Alone, the slab of Ge has rearranged, moving an atom of Ge by 1.2 Å, much as in the joined cell. Its bare levels are that slab's, and the work is measured against it."]}, "run_times": ["structure search with the learned potential PET-MAD and D3 (138 atoms): 183 s on 16 vCPUs (AMD EPYC).", "r²SCAN+rVV10 potentials and edges of a bulk crystal in our DFT code (2 atoms): 3 s on 16 vCPUs (AMD EPYC).", "HSE06 band edges of a bulk crystal in our DFT code (2 atoms): 4 s on 16 vCPUs (AMD EPYC).", "r²SCAN+rVV10 relaxation of a slab in our DFT code, 3 runs (48 to 138 atoms): 61 to 409 s each on 16 vCPUs (Intel Xeon).", "r²SCAN+rVV10 single point of a slab in our DFT code (138 atoms): 398 s on 60 vCPUs (Intel Xeon).", "r²SCAN+rVV10 single point of a slab in our DFT code, 2 runs (48 to 90 atoms): 82 to 137 s each on 16 vCPUs (Intel Xeon)."]}